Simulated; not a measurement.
{"material": "Fm-3m Li₂Te(111) on P-3m1 Ge₂Sb₂Te₅(0001)", "family": "junctions of semiconductors and insulators", "design": {"substrate": "Ge2Sb2Te5", "film": "Li2Te", "fit": 1}, "method": "One abrupt interface between two stoichiometric slabs in vacuum, at 0 K, with the film strained to the substrate. Indices are on the axes of each space group's standard setting. Each crystal was relaxed beforehand in r²SCAN+rVV10 in VASP. The learned potential PET-MAD ranked its faces and endings, and with D3 chose the arrangement, and but for magnetic metals and some other magnets set the film's thinning and inner displacements and each slab's far face, which DFT holds as they are. r²SCAN+rVV10 in our DFT code (PAW, 480 eV, dipole correction) relaxed up to 6 Å on each side of the interface, and the same atoms of each slab alone, for up to three pairs of endings. The values are those of the pair with the highest work of separation less the cost of its two cuts, which is the potential's less what the bare slabs gain in DFT. Band edges are those of the unstrained bulk crystals in HSE06, plus any spin–orbit shift from r²SCAN in VASP, lined up by the atoms' potentials in each slab's middle, and followed to the interface along any field there.", "check_against_measurements": {"summary": "The valence offsets were compared with published measurements on 103 pairs, whatever face was measured, and the conduction offsets on 40, many of them derived from measured gaps. They were 0.91 and 0.93 eV off (root mean square). Half of the valence offsets were within 0.38 eV, but 19 missed by over 1 eV, and the worst by 3.9 eV. Sorted afterwards, those with a face that is said to be made neutral by a partly filled plane, or with a warning of a field, did no better than predicting no change, and those with a gap of over 6 eV were about 1.2 eV off. The work and the dipole are unchecked. About a fifth of the library was added after this comparison: most of its magnets, ordered alloys and semimetals, every crystal of over 24 atoms, and those with Pr, Nd or a noble gas.", "properties": {"valence offset": {"bar": "missed, with a mean error in a change of 0.92 eV, against a bar of 0.35 and 1.76 for predicting no change", "least_change_taken_as_resolved": "0.95 eV"}, "conduction offset": {"bar": "missed, with a mean error in a change of 0.70 eV, against a bar of 0.35 and 1.42 for predicting no change", "least_change_taken_as_resolved": "0.95 eV"}}}, "known_limit": "Our DFT code often warns that a k-mesh, which is shifted off Γ, lacks the crystal's symmetry. For 107 bulk crystals with that warning, the HSE06 gaps were within 0.1 eV of VASP's. Its effect on the slabs is untested.", "warnings": ["Spin–orbit coupling may close or invert Ge₂Sb₂Te₅'s gap, which these edges don't allow for, so they may be out by a few tenths of an eV.", "Ge₂Sb₂Te₅ is a small ordered cell, which stands for a crystal whose mixed atoms are usually disordered. Its gap and band edges may differ from a random one's by a few tenths of an eV.", "Nothing tests how far the two crystals would react in time, or whether this interface could be grown. Other faces, endings or oxygen contents can give very different values."], "substrate": {"formula": "Ge2Sb2Te5", "space_group": "P-3m1", "lattice_lengths_A": [4.243, 4.243, 17.33], "face": "(0001)", "cells_in_the_ending": 1, "outer_planes_before_relaxing": "Te, Sb at 1.7 Å", "on_the_relaxed_bare_face": "each element's outermost atom lies at a depth of 0.0 Å for Te, 1.7 Å for Sb and 5.4 Å for Ge", "hse06_gap_eV": 0.33, "r2scan_rvv10_gap_without_spin_orbit_coupling_eV": 0.37, "spin_orbit_coupling_included": true, "bare_ionisation_energy_eV": 4.65, "bare_electron_affinity_eV": 4.32}, "film": {"formula": "Li2Te", "space_group": "Fm-3m", "lattice_lengths_A": [6.484, 6.484, 6.484], "face": "(111)", "cells_in_the_ending": 1, "outer_planes_before_relaxing": "Li, Te at 0.9 Å, Li at 1.9 Å", "on_the_relaxed_bare_face": "each element's outermost atom lies at a depth of 0.0 Å for Li and 0.5 Å for Te", "note": "The lattice lengths are the unstrained crystal's, and the bare levels the strained film's.", "hse06_gap_eV": 2.92, "r2scan_rvv10_gap_without_spin_orbit_coupling_eV": 2.86, "spin_orbit_coupling_included": true, "bare_ionisation_energy_eV": 5.04, "bare_electron_affinity_eV": 2.12}, "fit": "7 cells of Li₂Te(111) on 9 of Ge₂Sb₂Te₅(0001), with [3-1-2] along [11-20], in 140.3 Å² and 267 atoms; the film is strained by +4.9% and +4.9% in the plane and −2.0% along its normal", "values": {"valence_offset_eV": -0.43, "conduction_offset_eV": 2.15, "work_of_separation_J_per_m2": 0.25, "shortest_distance_across_A": 2.95, "interface_dipole_eV": -0.05, "alignment": "straddling (type I), with the lower conduction edge in Ge₂Sb₂Te₅ and the higher valence edge in Ge₂Sb₂Te₅"}, "standard_errors": {}, "definitions": {"valence_offset_eV": "The film's valence edge less the substrate's.", "conduction_offset_eV": "The film's conduction edge less the substrate's.", "work_of_separation_J_per_m2": "The energy to part the interface into two relaxed slabs, with the film still strained.", "shortest_distance_across_A": "The shortest distance between an atom of the substrate and one of the film.", "interface_dipole_eV": "How far joining raises the film's levels against the substrate's, from where a common vacuum level puts them."}, "search": ["the learned potential PET-MAD, with D3's dispersion, relaxed 32 placings, and has a work of separation of 0.32 J/m² for this one", "Ge₂Sb₂Te₅ ends, before relaxing and in one cell of its face, in Te, Sb at 1.7 Å", "Li₂Te ends, before relaxing and in one cell of its face, in Li, Te at 0.9 Å, Li at 1.9 Å"], "other_endings": [], "bonding": "shortest distance across 2.95 Å (Li–Te, the film's atom first); contacts within 1.17 times their covalent radii and 0.7 Å of both atoms' shortest: Li–Te 0.7 per nm² at 2.95 Å", "structure": {"cell_A": [[12.73, 0.0, 0.0], [-6.365, 11.024, 0.0], [0.0, 0.0, 64.0]], "symbols": "Te Sb Te Ge Te Ge Te Sb Te Te Sb Te Ge Te Ge Te Sb Te Te Sb Te Ge Te Ge Te Sb Te Te Sb Te Ge Te Ge Te Sb Te Te Sb Te Ge Te Ge Te Sb Te Te Sb Te Ge Te Ge Te Sb Te Te Sb Te Ge Te Ge Te Sb Te Te Sb Te Ge Te Ge Te Sb Te Te Sb Te Ge Te Ge Te Sb Te Te Sb Te Ge Te Ge Te Sb Te Te Sb Te Ge Te Ge Te Sb Te Te Sb Te Ge Te Ge Te Sb Te Te Sb Te Ge Te Ge Te Sb Te Te Sb Te Ge Te Ge Te Sb Te Te Sb Te Ge Te Ge Te Sb Te Te Sb Te Ge Te Ge Te Sb Te Te Sb Te Ge Te Ge Te Sb Te Te Sb Te Ge Te Ge Te Sb Te Li Te Li Li Te Li Li Te Li Li Te Li Li Te Li Li Te Li Li Te Li Li Te Li Li Te Li Li Te Li Li Te Li Li Te Li Li Te Li Li Te Li Li Te Li Li Te Li Li Te Li Li Te Li Li Te Li Li Te Li Li Te Li Li Te Li Li Te Li Li Te Li Li Te Li Li Te Li Li Te Li Li Te Li Li Te Li Li Te Li Li Te Li Li Te Li Li Te Li Li Te Li Li Te Li", "substrate_atoms": 162, "positions_from_the_learned_potential_A": [[2.12, 1.23, 6.87], [0.01, 0.0, 8.57], [0.0, 2.45, 10.59], [2.12, 1.22, 12.25], [0.0, 0.0, 13.97], [0.0, 2.45, 15.69], [2.12, 1.22, 17.35], [0.0, 0.0, 19.38], [0.0, 2.45, 21.08], [2.12, 1.22, 24.19], [0.0, 0.0, 25.89], [0.0, 2.45, 27.92], [2.12, 1.22, 29.58], [0.0, 0.0, 31.3], [0.0, 2.45, 33.02], [2.13, 1.23, 34.68], [0.02, 0.03, 36.67], [0.09, 2.45, 38.42], [0.0, 4.9, 6.87], [-2.12, 3.68, 8.57], [-2.12, 6.13, 10.59], [0.0, 4.9, 12.25], [-2.12, 3.67, 13.97], [-2.12, 6.12, 15.69], [0.0, 4.9, 17.35], [-2.12, 3.67, 19.38], [-2.12, 6.12, 21.08], [0.0, 4.9, 24.19], [-2.12, 3.67, 25.89], [-2.12, 6.12, 27.92], [0.0, 4.9, 29.58], [-2.12, 3.67, 31.3], [-2.12, 6.12, 33.02], [0.02, 4.86, 34.69], [10.56, 3.71, 36.7], [-2.18, 6.11, 38.41], [-2.12, 8.58, 6.87], [-4.24, 7.35, 8.57], [-4.24, 9.8, 10.59], [-2.12, 8.57, 12.25], [-4.24, 7.35, 13.97], [-4.24, 9.8, 15.69], [-2.12, 8.57, 17.35], [-4.24, 7.35, 19.38], [-4.24, 9.8, 21.08], [-2.12, 8.57, 24.19], [-4.24, 7.35, 25.89], [-4.24, 9.8, 27.92], [-2.12, 8.57, 29.58], [-4.24, 7.35, 31.3], [-4.24, 9.8, 33.02], [-2.12, 8.56, 34.68], [8.44, 7.35, 36.67], [-4.25, 9.81, 38.35], [6.37, 1.23, 6.87], [4.25, 0.0, 8.57], [4.25, 2.45, 10.59], [6.36, 1.22, 12.25], [4.24, 0.0, 13.97], [4.24, 2.45, 15.69], [6.36, 1.22, 17.35], [4.24, 0.0, 19.38], [4.24, 2.45, 21.08], [6.36, 1.22, 24.19], [4.24, 0.0, 25.89], [4.24, 2.45, 27.92], [6.36, 1.22, 29.58], [4.24, 0.0, 31.3], [4.24, 2.45, 33.02], [6.36, 1.26, 34.69], [-2.11, 10.99, 36.67], [4.3, 2.4, 38.41], [4.25, 4.9, 6.87], [2.13, 3.68, 8.57], [2.12, 6.13, 10.59], [4.24, 4.9, 12.25], [2.12, 3.67, 13.97], [2.12, 6.12, 15.69], [4.24, 4.9, 17.35], [2.12, 3.67, 19.38], [2.12, 6.12, 21.08], [4.24, 4.9, 24.19], [2.12, 3.67, 25.89], [2.12, 6.12, 27.92], [4.24, 4.9, 29.58], [2.12, 3.67, 31.3], [2.12, 6.12, 33.02], [4.27, 4.94, 34.69], [2.11, 3.65, 36.69], [2.13, 6.12, 38.38], [2.12, 8.58, 6.87], [0.01, 7.35, 8.57], [0.0, 9.8, 10.59], [2.12, 8.57, 12.25], [0.0, 7.35, 13.97], [0.0, 9.8, 15.69], [2.12, 8.57, 17.35], [0.0, 7.35, 19.38], [0.0, 9.8, 21.08], [2.12, 8.57, 24.19], [0.0, 7.35, 25.89], [0.0, 9.8, 27.92], [2.12, 8.57, 29.58], [0.0, 7.35, 31.3], [0.0, 9.8, 33.02], [2.09, 8.58, 34.69], [-0.01, 7.37, 36.7], [-0.04, 9.73, 38.41], [10.61, 1.23, 6.87], [8.49, 0.0, 8.57], [8.49, 2.45, 10.59], [10.61, 1.22, 12.25], [8.49, 0.0, 13.97], [8.49, 2.45, 15.69], [10.61, 1.22, 17.35], [8.49, 0.0, 19.38], [8.49, 2.45, 21.08], [10.61, 1.22, 24.19], [8.49, 0.0, 25.89], [8.49, 2.45, 27.92], [10.61, 1.22, 29.58], [8.49, 0.0, 31.3], [8.49, 2.45, 33.02], [10.57, 1.21, 34.69], [8.55, 0.02, 36.69], [8.49, 2.45, 38.44], [8.49, 4.9, 6.87], [6.37, 3.68, 8.57], [6.37, 6.13, 10.59], [8.49, 4.9, 12.25], [6.36, 3.67, 13.97], [6.36, 6.12, 15.69], [8.49, 4.9, 17.35], [6.36, 3.67, 19.38], [6.36, 6.12, 21.08], [8.49, 4.9, 24.19], [6.36, 3.67, 25.89], [6.36, 6.12, 27.92], [8.49, 4.9, 29.58], [6.36, 3.67, 31.3], [6.36, 6.12, 33.02], [8.52, 4.88, 34.69], [6.35, 3.61, 36.69], [6.32, 6.19, 38.42], [6.37, 8.58, 6.87], [4.25, 7.35, 8.57], [4.25, 9.8, 10.59], [6.36, 8.57, 12.25], [4.24, 7.35, 13.97], [4.24, 9.8, 15.69], [6.36, 8.57, 17.35], [4.24, 7.35, 19.38], [4.24, 9.8, 21.08], [6.36, 8.57, 24.19], [4.24, 7.35, 25.89], [4.24, 9.8, 27.92], [6.36, 8.57, 29.58], [4.24, 7.35, 31.3], [4.24, 9.8, 33.02], [6.36, 8.58, 34.68], [4.26, 7.34, 36.69], [4.26, 9.86, 38.41], [6.75, 7.68, 57.13], [-3.25, 7.15, 56.58], [-0.52, 6.63, 55.69], [-3.25, 7.14, 53.8], [-0.52, 6.62, 52.92], [6.75, 7.67, 52.04], [-0.52, 6.62, 50.14], [6.75, 7.67, 49.25], [-3.25, 7.15, 48.37], [6.75, 7.67, 46.47], [-3.25, 7.14, 45.63], [-0.52, 6.63, 44.74], [-3.25, 7.15, 42.83], [-4.16, 9.78, 42.07], [6.74, 7.65, 41.19], [2.2, 6.11, 57.13], [4.93, 5.58, 56.58], [7.66, 5.06, 55.69], [4.93, 5.57, 53.8], [7.66, 5.05, 52.92], [2.21, 6.1, 52.04], [7.66, 5.05, 50.14], [2.21, 6.1, 49.25], [4.94, 5.57, 48.37], [2.2, 6.1, 46.47], [4.94, 5.57, 45.63], [7.67, 5.04, 44.72], [4.94, 5.56, 42.82], [4.03, 8.17, 41.99], [2.2, 6.11, 41.28], [5.84, 2.96, 57.13], [8.57, 2.43, 56.58], [11.3, 1.91, 55.69], [8.57, 2.42, 53.8], [11.3, 1.9, 52.92], [5.85, 2.95, 52.04], [11.3, 1.9, 50.14], [5.84, 2.95, 49.25], [8.57, 2.42, 48.37], [5.84, 2.95, 46.47], [8.57, 2.42, 45.63], [11.28, 1.9, 44.72], [8.57, 2.43, 42.8], [7.68, 5.03, 41.96], [5.8, 2.95, 41.16], [-2.34, 4.53, 57.13], [0.39, 4.0, 56.58], [3.12, 3.48, 55.69], [0.39, 3.99, 53.8], [3.12, 3.47, 52.92], [-2.34, 4.52, 52.04], [3.11, 3.47, 50.14], [-2.34, 4.52, 49.25], [0.39, 4.0, 48.37], [-2.34, 4.52, 46.47], [0.38, 4.0, 45.63], [3.1, 3.48, 44.74], [0.36, 4.0, 42.82], [-0.51, 6.65, 41.99], [-2.33, 4.57, 41.15], [1.3, 1.38, 57.13], [4.03, 0.85, 56.58], [6.75, 0.33, 55.69], [4.02, 0.84, 53.8], [6.75, 0.32, 52.92], [1.3, 1.37, 52.04], [6.75, 0.32, 50.14], [1.3, 1.37, 49.25], [4.03, 0.85, 48.37], [1.3, 1.37, 46.47], [4.03, 0.85, 45.63], [6.75, 0.34, 44.72], [4.02, 0.86, 42.83], [3.08, 3.48, 42.0], [1.26, 1.4, 41.2], [-1.43, 9.26, 57.13], [1.3, 8.73, 56.58], [4.03, 8.21, 55.69], [1.29, 8.72, 53.8], [4.03, 8.2, 52.92], [-1.43, 9.25, 52.04], [4.02, 8.2, 50.14], [-1.43, 9.25, 49.25], [1.3, 8.72, 48.37], [-1.43, 9.25, 46.47], [1.3, 8.73, 45.63], [4.03, 8.19, 44.73], [1.3, 8.74, 42.82], [6.76, 0.36, 41.97], [-1.4, 9.27, 41.19], [3.11, 10.83, 57.13], [5.84, 10.3, 56.58], [-4.16, 9.78, 55.69], [5.84, 10.29, 53.8], [-4.16, 9.77, 52.92], [3.12, 10.82, 52.04], [-4.16, 9.77, 50.14], [3.12, 10.82, 49.25], [5.85, 10.3, 48.37], [3.11, 10.82, 46.47], [5.84, 10.3, 45.63], [-4.16, 9.78, 44.79], [5.84, 10.29, 42.83], [11.26, 1.89, 41.97], [3.14, 10.8, 41.16]], "relaxed_positions_A": [[2.12, 1.23, 6.87], [0.01, 0.0, 8.57], [0.0, 2.45, 10.59], [2.12, 1.22, 12.25], [0.0, 0.0, 13.97], [0.0, 2.45, 15.69], [2.12, 1.22, 17.35], [0.0, 0.0, 19.38], [0.0, 2.45, 21.08], [2.12, 1.22, 24.19], [0.0, 0.0, 25.89], [0.0, 2.45, 27.92], [2.12, 1.22, 29.58], [0.0, 0.0, 31.3], [0.0, 2.45, 33.02], [2.14, 1.22, 34.68], [0.02, 0.03, 36.68], [0.07, 2.45, 38.42], [0.0, 4.9, 6.87], [-2.12, 3.68, 8.57], [-2.12, 6.13, 10.59], [0.0, 4.9, 12.25], [-2.12, 3.67, 13.97], [-2.12, 6.12, 15.69], [0.0, 4.9, 17.35], [-2.12, 3.67, 19.38], [-2.12, 6.12, 21.08], [0.0, 4.9, 24.19], [-2.12, 3.67, 25.89], [-2.12, 6.12, 27.92], [0.0, 4.9, 29.58], [-2.12, 3.67, 31.3], [-2.12, 6.12, 33.02], [0.02, 4.86, 34.69], [10.56, 3.71, 36.7], [-2.17, 6.12, 38.41], [-2.12, 8.58, 6.87], [-4.24, 7.35, 8.57], [-4.24, 9.8, 10.59], [-2.12, 8.57, 12.25], [-4.24, 7.35, 13.97], [-4.24, 9.8, 15.69], [-2.12, 8.57, 17.35], [-4.24, 7.35, 19.38], [-4.24, 9.8, 21.08], [-2.12, 8.57, 24.19], [-4.24, 7.35, 25.89], [-4.24, 9.8, 27.92], [-2.12, 8.57, 29.58], [-4.24, 7.35, 31.3], [-4.24, 9.8, 33.02], [-2.11, 8.56, 34.68], [8.45, 7.35, 36.68], [-4.24, 9.8, 38.36], [6.37, 1.23, 6.87], [4.25, 0.0, 8.57], [4.25, 2.45, 10.59], [6.36, 1.22, 12.25], [4.24, 0.0, 13.97], [4.24, 2.45, 15.69], [6.36, 1.22, 17.35], [4.24, 0.0, 19.38], [4.24, 2.45, 21.08], [6.36, 1.22, 24.19], [4.24, 0.0, 25.89], [4.24, 2.45, 27.92], [6.36, 1.22, 29.58], [4.24, 0.0, 31.3], [4.24, 2.45, 33.02], [6.37, 1.25, 34.7], [-2.11, 11.0, 36.68], [4.28, 2.4, 38.41], [4.25, 4.9, 6.87], [2.13, 3.68, 8.57], [2.12, 6.13, 10.59], [4.24, 4.9, 12.25], [2.12, 3.67, 13.97], [2.12, 6.12, 15.69], [4.24, 4.9, 17.35], [2.12, 3.67, 19.38], [2.12, 6.12, 21.08], [4.24, 4.9, 24.19], [2.12, 3.67, 25.89], [2.12, 6.12, 27.92], [4.24, 4.9, 29.58], [2.12, 3.67, 31.3], [2.12, 6.12, 33.02], [4.28, 4.92, 34.69], [2.1, 3.66, 36.7], [2.13, 6.12, 38.39], [2.12, 8.58, 6.87], [0.01, 7.35, 8.57], [0.0, 9.8, 10.59], [2.12, 8.57, 12.25], [0.0, 7.35, 13.97], [0.0, 9.8, 15.69], [2.12, 8.57, 17.35], [0.0, 7.35, 19.38], [0.0, 9.8, 21.08], [2.12, 8.57, 24.19], [0.0, 7.35, 25.89], [0.0, 9.8, 27.92], [2.12, 8.57, 29.58], [0.0, 7.35, 31.3], [0.0, 9.8, 33.02], [2.1, 8.58, 34.69], [-0.01, 7.37, 36.71], [-0.02, 9.74, 38.42], [10.61, 1.23, 6.87], [8.49, 0.0, 8.57], [8.49, 2.45, 10.59], [10.61, 1.22, 12.25], [8.49, 0.0, 13.97], [8.49, 2.45, 15.69], [10.61, 1.22, 17.35], [8.49, 0.0, 19.38], [8.49, 2.45, 21.08], [10.61, 1.22, 24.19], [8.49, 0.0, 25.89], [8.49, 2.45, 27.92], [10.61, 1.22, 29.58], [8.49, 0.0, 31.3], [8.49, 2.45, 33.02], [10.59, 1.21, 34.7], [8.54, 0.02, 36.7], [8.5, 2.45, 38.44], [8.49, 4.9, 6.87], [6.37, 3.68, 8.57], [6.37, 6.13, 10.59], [8.49, 4.9, 12.25], [6.36, 3.67, 13.97], [6.36, 6.12, 15.69], [8.49, 4.9, 17.35], [6.36, 3.67, 19.38], [6.36, 6.12, 21.08], [8.49, 4.9, 24.19], [6.36, 3.67, 25.89], [6.36, 6.12, 27.92], [8.49, 4.9, 29.58], [6.36, 3.67, 31.3], [6.36, 6.12, 33.02], [8.52, 4.88, 34.7], [6.35, 3.62, 36.7], [6.34, 6.17, 38.42], [6.37, 8.58, 6.87], [4.25, 7.35, 8.57], [4.25, 9.8, 10.59], [6.36, 8.57, 12.25], [4.24, 7.35, 13.97], [4.24, 9.8, 15.69], [6.36, 8.57, 17.35], [4.24, 7.35, 19.38], [4.24, 9.8, 21.08], [6.36, 8.57, 24.19], [4.24, 7.35, 25.89], [4.24, 9.8, 27.92], [6.36, 8.57, 29.58], [4.24, 7.35, 31.3], [4.24, 9.8, 33.02], [6.37, 8.58, 34.68], [4.26, 7.34, 36.71], [4.27, 9.85, 38.41], [6.75, 7.68, 57.21], [-3.25, 7.16, 56.66], [-0.52, 6.64, 55.77], [-3.25, 7.15, 53.88], [-0.52, 6.63, 53.0], [6.75, 7.68, 52.12], [-0.53, 6.63, 50.22], [6.75, 7.68, 49.33], [-3.25, 7.15, 48.45], [6.75, 7.68, 46.55], [-3.25, 7.15, 45.67], [-0.52, 6.63, 44.78], [-3.24, 7.15, 42.89], [-4.16, 9.78, 42.06], [6.75, 7.65, 41.28], [2.2, 6.11, 57.21], [4.93, 5.58, 56.66], [7.66, 5.06, 55.77], [4.93, 5.57, 53.88], [7.66, 5.05, 53.0], [2.21, 6.1, 52.12], [7.66, 5.05, 50.22], [2.2, 6.1, 49.33], [4.93, 5.58, 48.45], [2.2, 6.1, 46.55], [4.93, 5.57, 45.67], [7.66, 5.04, 44.77], [4.93, 5.56, 42.88], [4.03, 8.18, 41.98], [2.2, 6.1, 41.34], [5.84, 2.96, 57.21], [8.57, 2.43, 56.66], [11.3, 1.91, 55.77], [8.57, 2.42, 53.88], [11.3, 1.9, 53.0], [5.84, 2.95, 52.12], [11.3, 1.9, 50.22], [5.84, 2.95, 49.33], [8.57, 2.43, 48.45], [5.84, 2.95, 46.55], [8.57, 2.43, 45.67], [11.28, 1.9, 44.77], [8.57, 2.43, 42.88], [7.68, 5.03, 41.96], [5.82, 2.95, 41.25], [-2.34, 4.53, 57.21], [0.39, 4.01, 56.66], [3.11, 3.49, 55.77], [0.38, 4.0, 53.88], [3.11, 3.48, 53.0], [-2.34, 4.53, 52.12], [3.11, 3.48, 50.22], [-2.34, 4.53, 49.33], [0.39, 4.0, 48.45], [-2.34, 4.53, 46.55], [0.38, 4.0, 45.67], [3.1, 3.48, 44.78], [0.37, 4.01, 42.88], [-0.51, 6.65, 41.98], [-2.34, 4.55, 41.25], [1.29, 1.39, 57.21], [4.02, 0.86, 56.66], [6.75, 0.34, 55.77], [4.02, 0.85, 53.88], [6.75, 0.33, 53.0], [1.3, 1.38, 52.12], [6.75, 0.33, 50.22], [1.3, 1.38, 49.33], [4.02, 0.85, 48.45], [1.29, 1.38, 46.55], [4.03, 0.86, 45.67], [6.75, 0.34, 44.77], [4.02, 0.87, 42.9], [3.08, 3.48, 41.99], [1.27, 1.39, 41.29], [-1.44, 9.26, 57.21], [1.3, 8.73, 56.66], [4.02, 8.21, 55.77], [1.29, 8.72, 53.88], [4.02, 8.2, 53.0], [-1.43, 9.25, 52.12], [4.02, 8.2, 50.22], [-1.43, 9.25, 49.33], [1.3, 8.73, 48.45], [-1.43, 9.25, 46.55], [1.3, 8.73, 45.67], [4.02, 8.19, 44.78], [1.3, 8.74, 42.88], [6.76, 0.36, 41.96], [-1.41, 9.27, 41.28], [3.11, 10.83, 57.21], [5.84, 10.31, 56.66], [-4.16, 9.79, 55.77], [5.84, 10.3, 53.88], [-4.16, 9.78, 53.0], [3.11, 10.83, 52.12], [-4.16, 9.78, 50.22], [3.11, 10.83, 49.33], [5.84, 10.3, 48.45], [3.11, 10.83, 46.55], [5.84, 10.3, 45.67], [-4.16, 9.78, 44.83], [5.83, 10.29, 42.9], [11.26, 1.89, 41.97], [3.12, 10.81, 41.25]], "largest_force_eV_per_A": 0.015}, "run_times": ["structure search with the learned potential PET-MAD and D3 (267 atoms): 260 s on 16 vCPUs (AMD EPYC).", "r²SCAN+rVV10 potentials and edges of a bulk crystal in our DFT code, 2 runs (3 to 9 atoms): 5 to 9 s each on 16 vCPUs (AMD EPYC).", "HSE06 band edges of a bulk crystal in our DFT code, 2 runs (3 to 9 atoms): 6 to 17 s each on 16 vCPUs (AMD EPYC, Intel Xeon).", "r²SCAN+rVV10 relaxation of a slab in our DFT code, 3 runs (105 to 267 atoms): 123 to 2,118 s each on 16 vCPUs (Intel Xeon).", "r²SCAN+rVV10 single point of a slab in our DFT code, 3 runs (105 to 267 atoms): 37 to 563 s each on 16 vCPUs (AMD EPYC, Intel Xeon)."]}